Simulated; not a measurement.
{"material": "Pm-3m ScPt₃(110) on Cmc2₁ Sr₂Nb₂O₇(010)", "family": "metals on semiconductors and insulators", "design": {"substrate": "Sr2Nb2O7", "film": "ScPt3", "fit": 1}, "method": "One abrupt interface between two stoichiometric slabs in vacuum, at 0 K, with the film strained to the substrate. Each crystal was relaxed beforehand in r²SCAN+rVV10 in VASP. The learned potential PET-MAD ranked its faces and endings, and with D3 chose the arrangement, and but for a ferromagnet set the film's thinning and inner displacements and each slab's far face, which DFT holds as they are. r²SCAN+rVV10 in our DFT code (PAW, 480 eV, dipole correction) relaxed up to 6 Å on each side of the interface, and the same atoms of each slab alone, for up to three pairs of endings. The values are those of the pair with the highest work of separation less what its two cuts cost in the potential. Band edges are those of the unstrained bulk crystals in HSE06, plus any spin–orbit shift from r²SCAN in VASP, lined up by the atoms' potentials in each slab's middle, and followed to the interface along any field there.", "check_against_measurements": {"summary": "The barriers were compared with published measurements on 249 pairs, whatever face was measured and with a pair's two barriers related by its measured gap, and were 0.45 eV off for electrons and 0.53 for holes (root mean square), with the largest misses on wide gaps. Their differences between two substrates under one metal beat predicting none, though for electrons only narrowly without the gaps of over 5 eV, but those between two metals on one substrate didn't: they were 0.44 eV off against 0.38, though 70% of those measured at 0.2 eV or more had the right sign. The works were compared with those of 62 pairs, mostly from liquid drops on ceramics or glass and then raised by 28% (the median by which the solid metals' calculated surface energies exceed their liquids' measured surface tensions), and were 0.76 J/m² too high on average, most of all on nitrides, SiC and diamond, and their differences were worse than predicting none (1.04 against 0.54 J/m²). The dipole is unchecked. Where two metals' barriers were calculated to differ by 0.65 eV or more, the measured difference was typically a third of that, so a ranking of metals is the calculation's, and may not hold in real contacts. The 25 electron barriers that were calculated at 0.6 eV or less, with 1.5 eV or more for holes, were 0.5 eV too low on average. About a fifth of the library was added after this comparison: most of its magnets, ordered alloys and semimetals, every crystal of over 24 atoms, and those with Pr, Nd or a noble gas. Eleven electron barriers with those metals, seven of them Cr's, were then 0.77 eV off, or 0.43 without Cr on BN, which was 2.2 eV too low. Three more were stopped unfinished.", "properties": {"electron barrier": {"bar": "missed, with an error in a change of substrate of 0.63 eV, against a bar of 0.40 and 1.31 for predicting no change", "least_change_taken_as_resolved": "0.65 eV"}, "hole barrier": {"bar": "missed, with an error in a change of substrate of 0.80 eV, against a bar of 0.40 and 1.71 for predicting no change", "least_change_taken_as_resolved": "0.8 eV"}}, "failed": {"a barrier's change between two metals on one substrate": "an error of 0.44 eV, against a bar of 0.40 and 0.38 for predicting no change", "work of separation": "an error in a change of 1.04 J/m², against a bar of 0.45 and 0.54 for predicting no change"}}, "known_limit": "Against measurements of liquid metals on crystals with a gap, this method's works of separation did worse than predicting no change. They are those of ideal, clean faces, and can be many times the measured ones, above all on diamond, SiC and nitrides. Where a line on other endings gives only their values, their warnings weren't printed. Such an ending may have a field, charge in its bands, next to no gap or rearranged atoms, as about half of those in a test of junctions did. Our DFT code often warns that a k-mesh, which is shifted off Γ, lacks the crystal's symmetry. For 107 bulk crystals with that warning, the HSE06 gaps were within 0.1 eV of VASP's. Its effect on the slabs is untested.", "warnings": ["Nothing tests whether the two crystals would react, or whether this interface could be grown. Other faces, endings or oxygen contents can give very different values."], "caution": "Some of these results are doubtful; see the notes after them.", "substrate": {"formula": "Sr2Nb2O7", "space_group": "Cmc2_1", "lattice_lengths_A": [3.961, 26.652, 5.713], "face": "(010)", "cells_in_the_ending": 1, "outer_planes_before_relaxing": "SrO, O at 0.4 Å, Nb at 1.4 Å, O at 1.7 Å", "hse06_gap_eV": 4.05, "spin_orbit_coupling_included": true, "bare_ionisation_energy_eV": 7.7, "bare_electron_affinity_eV": 3.65}, "film": {"formula": "ScPt3", "space_group": "Pm-3m", "lattice_lengths_A": [3.973, 3.973, 3.973], "face": "(110)", "cells_in_the_ending": 1, "outer_planes_before_relaxing": "ScPt, Pt₂ at 1.4 Å, ScPt at 2.8 Å", "bare_work_function_eV": 3.69}, "fit": "1 cell of ScPt₃(110) on 1 of Sr₂Nb₂O₇(010), with [001] along [100], in 22.6 Å² and 64 atoms; the film is strained by +1.7% and −0.3% in the plane and −0.1% along its normal", "values": {"electron_barrier_eV": 0.22, "hole_barrier_eV": 3.84, "work_of_separation_J_per_m2": 1.56, "shortest_distance_across_A": 2.06, "interface_dipole_eV": -0.17}, "standard_errors": {"electron_barrier_eV": 0.2, "hole_barrier_eV": 0.2}, "definitions": {"electron_barrier_eV": "The substrate's conduction edge less the Fermi level.", "hole_barrier_eV": "The Fermi level less the substrate's valence edge.", "work_of_separation_J_per_m2": "The energy to part the interface into two relaxed slabs, with the film still strained.", "shortest_distance_across_A": "The shortest distance between an atom of the substrate and one of the film.", "interface_dipole_eV": "How far joining raises the film's levels against the substrate's, from where a common vacuum level puts them.", "standard_errors": "Rough allowances for tied endings, a field in a slab or charge in r²SCAN's bands. They aren't statistical, and leave out the method's own error."}, "search": ["the learned potential PET-MAD, with D3's dispersion, relaxed 32 placings of 2 pairs of endings, and has a work of separation of 1.72 J/m² for this one", "Sr₂Nb₂O₇ ends, before relaxing and in one cell of its face, in SrO, O at 0.4 Å, Nb at 1.4 Å, O at 1.7 Å", "ScPt₃ ends, before relaxing and in one cell of its face, in ScPt, Pt₂ at 1.4 Å, ScPt at 2.8 Å"], "other_endings": ["in the same DFT with ScPt₃ ending in Pt₂, ScPt at 1.4 Å, Pt₂ at 2.8 Å, which ranks 0.29 J/m² behind: electron barrier 0.16 eV, hole barrier 3.89 eV, dipole +1.00 eV and work of separation 1.28 J/m²"], "bonding": "shortest distance across 2.06 Å (Sc–O, the film's atom first); contacts within 1.17 times their covalent radii and 0.7 Å of both atoms' shortest: Sc–O 4.4 per nm² at 2.06 Å, Pt–Sr 13.3 per nm² at 3.34–3.62 Å", "structure": {"cell_A": [[3.961, 0.0, 0.0], [0.0, 5.713, 0.0], [0.0, 0.0, 53.76]], "symbols": "O Sr O Nb O O O Nb Sr O O O O Sr Nb O O O Nb O Sr O O Sr O Nb O O O Nb Sr O O O O Sr Nb O O O Nb O Sr O Pt Pt Sc Pt Pt Pt Sc Pt Pt Pt Sc Pt Pt Pt Sc Pt Pt Pt Sc Pt", "substrate_atoms": 44, "positions_from_the_learned_potential_A": [[0.0, 1.04, 7.26], [1.98, 2.41, 7.95], [0.0, 3.89, 7.63], [0.0, 5.46, 8.53], [1.98, 5.67, 8.91], [0.0, 1.75, 9.94], [0.0, 4.61, 10.48], [0.01, 2.88, 11.39], [1.99, 0.02, 11.54], [1.98, 2.99, 11.63], [0.0, 1.42, 12.73], [0.0, 4.28, 13.15], [1.98, 0.14, 14.24], [1.98, 2.87, 14.32], [0.0, 0.01, 14.5], [0.0, 1.74, 15.41], [0.0, 4.56, 15.92], [1.98, 2.88, 16.97], [0.0, 2.69, 17.27], [0.0, 1.18, 18.28], [1.98, 5.35, 18.44], [3.96, 3.9, 18.68], [1.98, 1.04, 20.53], [0.0, 2.5, 20.77], [1.98, 4.04, 20.93], [1.98, 5.55, 21.94], [0.0, 0.03, 22.24], [1.98, 1.7, 23.29], [1.98, 4.6, 23.8], [1.98, 2.86, 24.71], [3.96, 0.02, 24.89], [0.0, 3.0, 24.97], [1.98, 1.42, 26.06], [1.98, 4.28, 26.48], [0.0, 0.14, 27.59], [0.0, 2.86, 27.59], [1.98, 5.71, 27.81], [1.98, 1.79, 28.69], [1.98, 4.59, 29.27], [0.0, 2.92, 30.31], [2.01, 2.64, 30.53], [1.99, 1.06, 31.38], [0.01, 5.32, 31.7], [1.98, 3.79, 32.09], [0.0, 4.72, 46.5], [0.0, 1.94, 46.5], [1.98, 3.33, 45.27], [1.98, 0.47, 45.2], [3.96, 1.89, 43.79], [3.96, 4.76, 43.8], [1.98, 0.47, 42.43], [1.98, 3.33, 42.43], [3.96, 4.75, 41.05], [3.96, 1.9, 41.05], [1.98, 3.32, 39.65], [1.98, 0.47, 39.65], [3.96, 1.91, 38.28], [3.96, 4.75, 38.27], [1.98, 0.47, 36.92], [1.98, 3.33, 36.86], [3.96, 4.7, 35.36], [3.96, 1.93, 35.4], [1.98, 3.29, 34.07], [1.98, 0.48, 34.33]], "relaxed_positions_A": [[0.0, 1.04, 7.26], [1.98, 2.41, 7.95], [0.0, 3.89, 7.63], [0.0, 5.46, 8.53], [1.98, 5.67, 8.91], [0.0, 1.75, 9.94], [0.0, 4.61, 10.48], [0.01, 2.88, 11.39], [1.99, 0.02, 11.54], [1.98, 2.99, 11.63], [0.0, 1.42, 12.73], [0.0, 4.28, 13.15], [1.98, 0.14, 14.24], [1.98, 2.87, 14.32], [0.0, 0.01, 14.5], [0.0, 1.74, 15.41], [0.0, 4.56, 15.92], [1.98, 2.88, 16.97], [0.0, 2.69, 17.27], [0.0, 1.18, 18.28], [1.98, 5.35, 18.44], [3.96, 3.9, 18.68], [1.98, 1.04, 20.53], [0.0, 2.5, 20.77], [1.98, 4.04, 20.93], [1.98, 5.55, 21.94], [0.0, 0.03, 22.24], [1.98, 1.7, 23.29], [1.98, 4.6, 23.8], [1.98, 2.86, 24.71], [3.96, 0.02, 24.89], [0.0, 3.0, 24.97], [1.98, 1.42, 26.06], [1.98, 4.28, 26.48], [0.0, 0.14, 27.58], [-0.0, 2.88, 27.63], [1.98, 5.71, 27.82], [1.98, 1.77, 28.71], [1.98, 4.55, 29.25], [0.0, 2.91, 30.32], [1.95, 2.63, 30.56], [1.98, 1.04, 31.39], [-0.0, 5.35, 31.84], [1.98, 3.78, 32.11], [0.0, 4.72, 46.56], [0.0, 1.94, 46.55], [1.98, 3.33, 45.32], [1.98, 0.48, 45.26], [3.96, 1.9, 43.85], [3.96, 4.76, 43.85], [1.98, 0.47, 42.49], [1.98, 3.33, 42.48], [3.96, 4.76, 41.11], [3.96, 1.9, 41.11], [1.98, 3.33, 39.7], [1.98, 0.47, 39.7], [3.96, 1.91, 38.31], [3.96, 4.75, 38.31], [1.98, 0.47, 36.96], [1.98, 3.33, 36.89], [3.96, 4.7, 35.4], [3.96, 1.94, 35.44], [1.98, 3.3, 34.11], [1.98, 0.48, 34.39]], "largest_force_eV_per_A": 0.055}, "notes_on_the_results": {"warnings": ["The Fermi level has reached r²SCAN's own conduction band, whose carriers hold it back, so the barriers are less sure. The edges are read just behind the relaxed atoms."]}, "run_times": ["structure search with the learned potential PET-MAD and D3 (64 atoms): 128 s on 16 vCPUs (AMD EPYC).", "r²SCAN+rVV10 potentials and edges of a bulk crystal in our DFT code (22 atoms): 8 s on 16 vCPUs (AMD EPYC).", "HSE06 band edges of a bulk crystal in our DFT code (22 atoms): 18 s on 60 vCPUs (AMD EPYC).", "r²SCAN+rVV10 relaxation of a slab in our DFT code, 5 runs (20 to 64 atoms): 25 to 238 s each on 16 vCPUs (AMD EPYC, Intel Xeon).", "r²SCAN+rVV10 single point of a slab in our DFT code, 5 runs (20 to 64 atoms): 15 to 104 s each on 16 vCPUs (AMD EPYC, Intel Xeon)."]}